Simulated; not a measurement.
{"material": "Pbca PdS₂(001) on R-3m SrCN₂(01-12)", "family": "junctions of semiconductors and insulators", "design": {"substrate": "SrCN2", "film": "PdS2", "fit": 1}, "method": "One abrupt interface between two stoichiometric slabs in vacuum, at 0 K, with the film strained to the substrate. Indices are on the axes of each space group's standard setting. Each crystal was relaxed beforehand in r²SCAN+rVV10 in VASP. The learned potential PET-MAD ranked its faces and endings, and with D3 chose the arrangement, and but for magnetic metals and some other magnets set the film's thinning and inner displacements and each slab's far face, which DFT holds as they are. r²SCAN+rVV10 in our DFT code (PAW, 480 eV, dipole correction) relaxed up to 6 Å on each side of the interface, and the same atoms of each slab alone, for up to three pairs of endings. The values are those of the pair with the highest work of separation less the cost of its two cuts, which is the potential's less what the bare slabs gain in DFT. Band edges are those of the unstrained bulk crystals in HSE06, plus any spin–orbit shift from r²SCAN in VASP, lined up by the atoms' potentials in each slab's middle, and followed to the interface along any field there.", "check_against_measurements": {"summary": "The valence offsets were compared with published measurements on 103 pairs, whatever face was measured, and the conduction offsets on 40, many of them derived from measured gaps. They were 0.91 and 0.93 eV off (root mean square). Half of the valence offsets were within 0.38 eV, but 19 missed by over 1 eV, and the worst by 3.9 eV. Sorted afterwards, those with a face that is said to be made neutral by a partly filled plane, or with a warning of a field, did no better than predicting no change, and those with a gap of over 6 eV were about 1.2 eV off. The work and the dipole are unchecked. About a fifth of the library was added after this comparison: most of its magnets, ordered alloys and semimetals, every crystal of over 24 atoms, and those with Pr, Nd or a noble gas.", "properties": {"valence offset": {"bar": "missed, with a mean error in a change of 0.92 eV, against a bar of 0.35 and 1.76 for predicting no change", "least_change_taken_as_resolved": "0.95 eV"}, "conduction offset": {"bar": "missed, with a mean error in a change of 0.70 eV, against a bar of 0.35 and 1.42 for predicting no change", "least_change_taken_as_resolved": "0.95 eV"}}}, "known_limit": "Our DFT code often warns that a k-mesh, which is shifted off Γ, lacks the crystal's symmetry. For 107 bulk crystals with that warning, the HSE06 gaps were within 0.1 eV of VASP's. Its effect on the slabs is untested.", "warnings": ["Nothing tests how far the two crystals would react in time, or whether this interface could be grown. Other faces, endings or oxygen contents can give very different values."], "substrate": {"formula": "SrCN2", "space_group": "R-3m", "lattice_lengths_A": [3.952, 3.952, 15.122], "face": "(01-12)", "cells_in_the_ending": 1, "outer_planes_before_relaxing": "N, SrC at 0.5 Å, N at 1.0 Å", "on_the_relaxed_bare_face": "each element's outermost atom lies at a depth of 0.0 Å for N, 0.4 Å for C and 0.4 Å for Sr", "hse06_gap_eV": 4.41, "r2scan_rvv10_gap_without_spin_orbit_coupling_eV": 3.46, "spin_orbit_coupling_included": true, "bare_ionisation_energy_eV": 5.09, "bare_electron_affinity_eV": 0.68}, "film": {"formula": "PdS2", "space_group": "Pbca", "lattice_lengths_A": [5.48, 5.559, 7.543], "face": "(001)", "cells_in_the_ending": 1, "outer_planes_before_relaxing": "S₂, Pd₂ at 0.6 Å, S₂ at 1.2 Å", "on_the_relaxed_bare_face": "each element's outermost atom lies at a depth of 0.0 Å for S and 0.7 Å for Pd", "note": "The lattice lengths are the unstrained crystal's, and the bare levels the strained film's.", "hse06_gap_eV": 0.91, "r2scan_rvv10_gap_without_spin_orbit_coupling_eV": 0.12, "spin_orbit_coupling_included": true, "bare_ionisation_energy_eV": 5.26, "bare_electron_affinity_eV": 4.35}, "fit": "3 cells of PdS₂(001) on 4 of SrCN₂(01-12), with [010] along [01-1-1], in 87.5 Å² and 204 atoms; the film is strained by −0.5% and −3.8% in the plane and +4.8% along its normal", "values": {"valence_offset_eV": 0.26, "conduction_offset_eV": -3.25, "work_of_separation_J_per_m2": 0.37, "shortest_distance_across_A": 2.87, "interface_dipole_eV": 0.43, "alignment": "straddling (type I), with the lower conduction edge in PdS₂ and the higher valence edge in PdS₂"}, "standard_errors": {}, "definitions": {"valence_offset_eV": "The film's valence edge less the substrate's.", "conduction_offset_eV": "The film's conduction edge less the substrate's.", "work_of_separation_J_per_m2": "The energy to part the interface into two relaxed slabs, with the film still strained.", "shortest_distance_across_A": "The shortest distance between an atom of the substrate and one of the film.", "interface_dipole_eV": "How far joining raises the film's levels against the substrate's, from where a common vacuum level puts them."}, "search": ["the learned potential PET-MAD, with D3's dispersion, relaxed 32 placings, and has a work of separation of 0.42 J/m² for this one", "SrCN₂ ends, before relaxing and in one cell of its face, in N, SrC at 0.5 Å, N at 1.0 Å", "PdS₂ ends, before relaxing and in one cell of its face, in S₂, Pd₂ at 0.6 Å, S₂ at 1.2 Å"], "other_endings": [], "bonding": "shortest distance across 2.87 Å (S–N, the film's atom first); contacts within 1.17 times their covalent radii and 0.7 Å of both atoms' shortest: S–Sr 3.4 per nm² at 3.17–3.37 Å, Pd–Sr 1.1 per nm² at 3.53 Å", "structure": {"cell_A": [[0.0, 5.533, 0.0], [-15.809, 0.0, 0.0], [0.0, 0.0, 53.76]], "symbols": "N Sr C N N Sr C N N Sr C N N Sr C N N Sr C N N Sr C N N Sr C N N Sr C N N Sr C N N Sr C N N Sr C N N Sr C N N Sr C N N Sr C N N Sr C N N Sr C N N Sr C N N Sr C N N Sr C N N Sr C N N Sr C N N Sr C N N Sr C N N Sr C N S S Pd Pd S S S S Pd Pd S S S S Pd Pd S S S S Pd Pd S S S S Pd Pd S S S S Pd Pd S S S S Pd Pd S S S S Pd Pd S S S S Pd Pd S S S S Pd Pd S S S S Pd Pd S S S S Pd Pd S S S S Pd Pd S S S S Pd Pd S S S S Pd Pd S S S S Pd Pd S S S S Pd Pd S S S S Pd Pd S S", "substrate_atoms": 96, "positions_from_the_learned_potential_A": [[-7.9, 2.3, 6.94], [-9.88, 3.84, 7.33], [-11.85, 1.14, 7.29], [-11.85, 5.49, 7.67], [-9.88, 3.76, 9.9], [-11.86, 5.4, 10.33], [-9.88, 2.62, 10.37], [-9.88, 1.5, 10.85], [-7.9, 5.19, 12.97], [-9.88, 1.3, 13.47], [-11.86, 4.07, 13.47], [-11.86, 2.94, 13.98], [-9.88, 1.07, 16.08], [-11.86, 2.71, 16.59], [-9.88, 5.48, 16.59], [-9.88, 4.35, 17.1], [-7.91, 2.48, 19.19], [-9.88, 4.14, 19.74], [-11.85, 1.38, 19.67], [-11.84, 0.24, 20.14], [-9.89, 4.13, 22.36], [-11.84, 0.2, 22.76], [-9.88, 2.93, 22.65], [-9.86, 1.74, 22.91], [-3.95, 2.3, 6.94], [-5.93, 3.84, 7.33], [-7.9, 1.14, 7.29], [-7.9, 5.49, 7.67], [-5.93, 3.76, 9.9], [-7.9, 5.4, 10.33], [-5.93, 2.62, 10.37], [-5.93, 1.5, 10.85], [-3.95, 5.19, 12.97], [-5.93, 1.3, 13.47], [-7.9, 4.07, 13.47], [-7.9, 2.94, 13.98], [-5.93, 1.07, 16.08], [-7.9, 2.71, 16.59], [-5.93, 5.48, 16.59], [-5.93, 4.35, 17.1], [-3.95, 2.49, 19.19], [-5.93, 4.11, 19.75], [-7.9, 1.36, 19.69], [-7.88, 0.24, 20.18], [-5.92, 4.03, 22.36], [-7.89, 0.13, 22.8], [-5.92, 2.85, 22.75], [-5.93, 1.69, 23.12], [-15.81, 2.3, 6.94], [-1.97, 3.84, 7.33], [-3.95, 1.14, 7.29], [-3.95, 5.49, 7.67], [-1.98, 3.76, 9.9], [-3.95, 5.4, 10.33], [-1.98, 2.62, 10.37], [-1.98, 1.5, 10.85], [-0.0, 5.19, 12.97], [-1.98, 1.3, 13.47], [-3.95, 4.07, 13.47], [-3.95, 2.94, 13.98], [-1.98, 1.07, 16.08], [-3.95, 2.71, 16.59], [-1.98, 5.48, 16.59], [-1.98, 4.35, 17.1], [-15.8, 2.5, 19.2], [-1.97, 4.14, 19.74], [-3.96, 1.36, 19.68], [-3.97, 0.24, 20.16], [-1.97, 4.08, 22.36], [-3.97, 0.14, 22.76], [-1.99, 2.89, 22.69], [-2.0, 1.72, 23.0], [-11.85, 2.3, 6.94], [-13.83, 3.84, 7.33], [-15.81, 1.14, 7.29], [-15.81, 5.49, 7.67], [-13.83, 3.76, 9.9], [-15.81, 5.4, 10.33], [-13.83, 2.62, 10.37], [-13.83, 1.5, 10.85], [-11.86, 5.19, 12.97], [-13.83, 1.3, 13.47], [0.0, 4.07, 13.47], [-15.81, 2.94, 13.98], [-13.83, 1.07, 16.08], [0.0, 2.71, 16.59], [-13.83, 5.48, 16.59], [-13.83, 4.35, 17.1], [-11.86, 2.51, 19.2], [-13.84, 4.16, 19.75], [-0.01, 1.37, 19.7], [-0.02, 0.25, 20.18], [-13.83, 4.18, 22.38], [-0.0, 0.17, 22.83], [-13.83, 2.96, 22.57], [-13.83, 1.75, 22.71], [-11.3, 1.06, 46.82], [-9.7, 3.82, 46.82], [-9.19, 0.44, 46.13], [-6.55, 3.22, 46.13], [-7.07, 5.37, 45.48], [-8.67, 2.61, 45.48], [-9.7, 5.35, 42.88], [-11.3, 2.58, 42.88], [-6.55, 0.43, 42.21], [-9.19, 3.19, 42.22], [-8.66, 1.03, 41.54], [-7.07, 3.8, 41.54], [-11.3, 1.03, 38.93], [-9.71, 3.8, 38.93], [-9.19, 0.43, 38.26], [-6.55, 3.2, 38.26], [-7.07, 5.36, 37.59], [-8.67, 2.59, 37.59], [-9.71, 5.36, 34.98], [-11.3, 2.59, 34.98], [-6.55, 0.43, 34.31], [-9.19, 3.19, 34.31], [-8.66, 1.03, 33.64], [-7.07, 3.8, 33.64], [-11.3, 1.03, 31.02], [-9.71, 3.8, 31.03], [-9.19, 0.43, 30.36], [-6.55, 3.19, 30.35], [-7.07, 5.35, 29.68], [-8.67, 2.59, 29.68], [-9.8, 5.19, 27.04], [-11.38, 2.42, 26.92], [-6.55, 0.28, 26.51], [-9.22, 3.04, 26.41], [-8.65, 0.88, 25.81], [-7.09, 3.67, 25.81], [-0.77, 1.06, 46.82], [-14.97, 3.82, 46.82], [-14.46, 0.44, 46.13], [-11.81, 3.22, 46.13], [-12.34, 5.37, 45.48], [-13.94, 2.61, 45.48], [-14.97, 5.35, 42.88], [-0.77, 2.58, 42.88], [-11.82, 0.43, 42.21], [-14.46, 3.19, 42.22], [-13.93, 1.03, 41.54], [-12.34, 3.8, 41.54], [-0.76, 1.03, 38.93], [-14.98, 3.8, 38.93], [-14.46, 0.43, 38.26], [-11.82, 3.2, 38.26], [-12.34, 5.36, 37.59], [-13.94, 2.59, 37.59], [-14.98, 5.36, 34.98], [-0.76, 2.59, 34.98], [-11.82, 0.43, 34.31], [-14.46, 3.19, 34.31], [-13.93, 1.03, 33.64], [-12.34, 3.8, 33.64], [-0.76, 1.03, 31.02], [-14.98, 3.8, 31.03], [-14.46, 0.43, 30.36], [-11.82, 3.2, 30.36], [-12.34, 5.36, 29.68], [-13.94, 2.59, 29.69], [-14.92, 5.17, 27.06], [-0.73, 2.44, 27.1], [-11.88, 0.25, 26.22], [-14.47, 3.02, 26.3], [-14.03, 0.84, 25.59], [-12.37, 3.61, 25.52], [-6.03, 1.06, 46.82], [-4.43, 3.82, 46.82], [-3.92, 0.44, 46.13], [-1.28, 3.22, 46.13], [-1.8, 5.37, 45.48], [-3.4, 2.61, 45.48], [-4.43, 5.35, 42.88], [-6.04, 2.58, 42.88], [-1.28, 0.43, 42.21], [-3.92, 3.19, 42.22], [-3.39, 1.03, 41.54], [-1.8, 3.8, 41.54], [-6.03, 1.03, 38.93], [-4.44, 3.8, 38.93], [-3.92, 0.43, 38.26], [-1.28, 3.2, 38.26], [-1.81, 5.36, 37.59], [-3.4, 2.59, 37.59], [-4.44, 5.36, 34.98], [-6.03, 2.59, 34.98], [-1.28, 0.43, 34.31], [-3.92, 3.19, 34.31], [-3.39, 1.03, 33.64], [-1.8, 3.8, 33.64], [-6.03, 1.03, 31.02], [-4.44, 3.8, 31.03], [-3.92, 0.43, 30.36], [-1.28, 3.19, 30.36], [-1.8, 5.35, 29.69], [-3.4, 2.59, 29.69], [-4.4, 5.19, 27.1], [-6.0, 2.45, 27.1], [-1.26, 0.26, 26.46], [-3.9, 3.04, 26.39], [-3.37, 0.87, 25.76], [-1.76, 3.65, 25.76]], "relaxed_positions_A": [[-7.9, 2.3, 6.94], [-9.88, 3.84, 7.33], [-11.85, 1.14, 7.29], [-11.85, 5.49, 7.67], [-9.88, 3.76, 9.9], [-11.86, 5.4, 10.33], [-9.88, 2.62, 10.37], [-9.88, 1.5, 10.85], [-7.9, 5.19, 12.97], [-9.88, 1.3, 13.47], [-11.86, 4.07, 13.47], [-11.86, 2.94, 13.98], [-9.88, 1.07, 16.08], [-11.86, 2.71, 16.59], [-9.88, 5.48, 16.59], [-9.88, 4.35, 17.1], [-7.91, 2.49, 19.2], [-9.88, 4.13, 19.71], [-11.86, 1.38, 19.66], [-11.84, 0.24, 20.11], [-9.88, 4.14, 22.36], [-11.82, 0.23, 22.68], [-9.87, 2.94, 22.67], [-9.85, 1.75, 22.94], [-3.95, 2.3, 6.94], [-5.93, 3.84, 7.33], [-7.9, 1.14, 7.29], [-7.9, 5.49, 7.67], [-5.93, 3.76, 9.9], [-7.9, 5.4, 10.33], [-5.93, 2.62, 10.37], [-5.93, 1.5, 10.85], [-3.95, 5.19, 12.97], [-5.93, 1.3, 13.47], [-7.9, 4.07, 13.47], [-7.9, 2.94, 13.98], [-5.93, 1.07, 16.08], [-7.9, 2.71, 16.59], [-5.93, 5.48, 16.59], [-5.93, 4.35, 17.1], [-3.94, 2.49, 19.2], [-5.93, 4.11, 19.71], [-7.89, 1.36, 19.67], [-7.88, 0.22, 20.14], [-5.93, 4.02, 22.35], [-7.89, 0.17, 22.7], [-5.93, 2.86, 22.77], [-5.93, 1.7, 23.17], [-15.81, 2.3, 6.94], [-1.97, 3.84, 7.33], [-3.95, 1.14, 7.29], [-3.95, 5.49, 7.67], [-1.98, 3.76, 9.9], [-3.95, 5.4, 10.33], [-1.98, 2.62, 10.37], [-1.98, 1.5, 10.85], [0.0, 5.19, 12.97], [-1.98, 1.3, 13.47], [-3.95, 4.07, 13.47], [-3.95, 2.94, 13.98], [-1.98, 1.07, 16.08], [-3.95, 2.71, 16.59], [-1.98, 5.48, 16.59], [-1.98, 4.35, 17.1], [-15.8, 2.51, 19.22], [-1.98, 4.14, 19.71], [-3.95, 1.36, 19.68], [-3.97, 0.23, 20.15], [-1.98, 4.07, 22.37], [-3.98, 0.15, 22.72], [-2.0, 2.89, 22.73], [-2.01, 1.72, 23.09], [-11.85, 2.3, 6.94], [-13.83, 3.84, 7.33], [-15.81, 1.14, 7.29], [-15.81, 5.49, 7.67], [-13.83, 3.76, 9.9], [-15.81, 5.4, 10.33], [-13.83, 2.62, 10.37], [-13.83, 1.5, 10.85], [-11.86, 5.19, 12.97], [-13.83, 1.3, 13.47], [0.0, 4.07, 13.47], [-15.81, 2.94, 13.98], [-13.83, 1.07, 16.08], [0.0, 2.71, 16.59], [-13.83, 5.48, 16.59], [-13.83, 4.35, 17.1], [-11.87, 2.52, 19.21], [-13.84, 4.16, 19.71], [-0.01, 1.38, 19.7], [-0.02, 0.25, 20.18], [-13.83, 4.17, 22.4], [-0.01, 0.2, 22.77], [-13.83, 2.97, 22.64], [-13.82, 1.77, 22.86], [-11.31, 1.02, 46.75], [-9.7, 3.78, 46.76], [-9.19, 0.41, 46.06], [-6.55, 3.18, 46.07], [-7.07, 5.34, 45.41], [-8.67, 2.57, 45.42], [-9.7, 5.32, 42.81], [-11.31, 2.55, 42.81], [-6.55, 0.39, 42.14], [-9.19, 3.16, 42.15], [-8.67, 1.0, 41.47], [-7.08, 3.76, 41.48], [-11.3, 1.0, 38.86], [-9.71, 3.76, 38.86], [-9.19, 0.39, 38.19], [-6.55, 3.16, 38.19], [-7.08, 5.32, 37.52], [-8.67, 2.55, 37.52], [-9.71, 5.32, 34.91], [-11.3, 2.55, 34.91], [-6.55, 0.39, 34.24], [-9.19, 3.16, 34.24], [-8.67, 1.0, 33.57], [-7.08, 3.76, 33.57], [-11.3, 1.0, 30.95], [-9.71, 3.76, 30.96], [-9.19, 0.39, 30.28], [-6.56, 3.15, 30.28], [-7.07, 5.31, 29.61], [-8.68, 2.55, 29.61], [-9.8, 5.18, 27.01], [-11.38, 2.42, 26.89], [-6.56, 0.26, 26.5], [-9.22, 3.03, 26.39], [-8.65, 0.88, 25.77], [-7.08, 3.66, 25.79], [-0.77, 1.02, 46.75], [-14.97, 3.78, 46.76], [-14.46, 0.41, 46.06], [-11.82, 3.18, 46.07], [-12.34, 5.34, 45.41], [-13.94, 2.57, 45.42], [-14.97, 5.32, 42.81], [-0.77, 2.55, 42.81], [-11.82, 0.39, 42.14], [-14.46, 3.16, 42.15], [-13.94, 1.0, 41.47], [-12.35, 3.76, 41.48], [-0.77, 1.0, 38.86], [-14.98, 3.76, 38.86], [-14.46, 0.39, 38.19], [-11.82, 3.16, 38.19], [-12.35, 5.32, 37.52], [-13.94, 2.55, 37.52], [-14.98, 5.32, 34.91], [-0.76, 2.55, 34.91], [-11.82, 0.39, 34.24], [-14.46, 3.16, 34.24], [-13.94, 1.0, 33.57], [-12.35, 3.76, 33.57], [-0.77, 1.0, 30.95], [-14.98, 3.76, 30.96], [-14.46, 0.39, 30.28], [-11.82, 3.16, 30.29], [-12.34, 5.31, 29.6], [-13.94, 2.55, 29.61], [-14.92, 5.17, 27.07], [-0.73, 2.43, 27.11], [-11.89, 0.24, 26.21], [-14.46, 3.02, 26.3], [-14.05, 0.84, 25.56], [-12.38, 3.62, 25.49], [-6.04, 1.02, 46.75], [-4.43, 3.78, 46.76], [-3.92, 0.41, 46.06], [-1.28, 3.18, 46.07], [-1.8, 5.34, 45.41], [-3.4, 2.57, 45.42], [-4.44, 5.32, 42.81], [-6.04, 2.55, 42.81], [-1.28, 0.39, 42.14], [-3.92, 3.16, 42.15], [-3.4, 1.0, 41.47], [-1.81, 3.76, 41.48], [-6.03, 1.0, 38.86], [-4.44, 3.76, 38.86], [-3.92, 0.39, 38.19], [-1.28, 3.16, 38.19], [-1.81, 5.32, 37.52], [-3.4, 2.55, 37.52], [-4.44, 5.32, 34.91], [-6.03, 2.55, 34.91], [-1.28, 0.39, 34.24], [-3.92, 3.16, 34.24], [-3.4, 1.0, 33.57], [-1.81, 3.76, 33.57], [-6.03, 1.0, 30.95], [-4.44, 3.76, 30.96], [-3.92, 0.39, 30.28], [-1.28, 3.15, 30.28], [-1.8, 5.31, 29.61], [-3.4, 2.55, 29.62], [-4.41, 5.19, 27.1], [-6.01, 2.44, 27.1], [-1.27, 0.26, 26.48], [-3.89, 3.04, 26.41], [-3.36, 0.87, 25.74], [-1.76, 3.65, 25.75]], "largest_force_eV_per_A": 0.048}, "run_times": ["structure search with the learned potential PET-MAD and D3 (204 atoms): 984 s on 16 vCPUs (AMD EPYC).", "r²SCAN+rVV10 potentials and edges of a bulk crystal in our DFT code, 2 runs (4 to 12 atoms): 5 to 8 s each on 16 vCPUs (AMD EPYC).", "HSE06 band edges of a bulk crystal in our DFT code, 2 runs (4 to 12 atoms): 6 to 8 s each on 16 vCPUs (AMD EPYC).", "r²SCAN+rVV10 relaxation of a slab in our DFT code, 3 runs (96 to 204 atoms): 135 to 2,656 s each on 16 vCPUs (Intel Xeon).", "r²SCAN+rVV10 single point of a slab in our DFT code, 3 runs (96 to 204 atoms): 51 to 416 s each on 16 vCPUs (Intel Xeon)."]}